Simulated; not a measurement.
{"formula": "LaZn3P3", "space_group": "Pnma", "property": "effective masses", "method": {"name": "r²SCAN without spin–orbit coupling or phonons, as the bare bands' conductivity masses, averaged over each edge's carriers at 300 K", "program": "The DFT code and BoltzTraP2 26.3.1", "known_error": "In our tests against HSE06 with spin–orbit coupling, r²SCAN's mean masses were 8% off for the electrons of 12 semiconductors and 13% off for the holes of nine, which were mostly too light."}, "notes": ["A carrier's mass is the harmonic mean over directions.", "The distance to the next band is the least at one k-point, among the states within 0.1 eV of the edge.", "Coordinates of k are in the reciprocal axes of the conventional cell."], "caution": "The crystal's structure or ground state is in some doubt; see the notes after the results.", "values": {"electron_mass_mₑ": 0.35, "electron_masses_by_direction_mₑ": {"along c": 0.28, "along b": 0.29, "along a": 0.63}, "electron_density_of_states_mass_mₑ": 0.57, "effective_density_of_conduction_states_at_300_K_per_cm3": 1.1e+19, "conduction_bottom_at": "near k = (0.46, 0, 0)", "distance_to_the_next_conduction_band_eV": 0.0, "hole_mass_mₑ": 0.64, "hole_masses_by_direction_mₑ": {"along c": 0.47, "along b": 0.64, "along a": 0.98}, "hole_density_of_states_mass_mₑ": 0.76, "effective_density_of_valence_states_at_300_K_per_cm3": 1.7e+19, "valence_top_at": "Γ", "distance_to_the_next_valence_band_eV": 0.0}, "structure": {"cell": {"a": 12.206, "b": 3.972, "c": 11.276}, "sites": [["La", "4c", 0.1597, 0.25, 0.0624], ["Zn", "4c", 0.052, 0.25, 0.7647], ["Zn", "4c", 0.2193, 0.25, 0.3487], ["Zn", "4c", 0.4319, 0.25, 0.965], ["P", "4c", 0.1361, 0.25, 0.5652], ["P", "4c", 0.3557, 0.25, 0.7658], ["P", "4c", 0.4111, 0.25, 0.3796]], "relaxed_in": "r²SCAN", "starting_structure": "a guess, made by putting other elements into another crystal's structure, and relaxing or resizing it with learned potentials"}, "ground_state": {"method": "r²SCAN", "program": "dft", "energy_above_hull_meV_per_atom": 0, "magnetic_order": "none"}, "notes_on_the_results": {"notes": ["The remaining notes are on the crystal's structure and ground state.", "In r²SCAN, a gap as narrow as this crystal's is often half the real one, or less."]}, "run_times": {"this_property": ["r²SCAN single point with band energies, 6 runs (28 atoms, 40 k-points): from 19 s (bands at 28 k-points) to 81 s (bands at 320 k-points) on 16 vCPUs (AMD EPYC), summing to 4.9 min.", "r²SCAN single point with band energies (28 atoms, 40 k-points, bands at 1 k-point): 24 s on 4 vCPUs (AMD EPYC).", "BoltzTraP2, band interpolation and Boltzmann transport (28 atoms, 6 bands, 612 irreducible k-points): 8 s on 4 vCPUs (AMD EPYC).", "Together these used 81 vCPU-minutes."]}}